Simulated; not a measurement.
{"formula": "BaSrGeO4", "space_group": "P2_12_12_1", "property": "band gap", "method": {"name": "HSE06, without phonons or spin–orbit coupling, but for the values that name the coupling", "program": "dft"}, "notes": ["HSE06's band edges were sought on its k-mesh, at points where the ground state's bands lie at or near their edges, and where its own levels pointed to a narrower gap. So a place that symmetry doesn't fix is usually taken from those bands, and is only rough.", "Coordinates of k are in the reciprocal axes of the conventional cell."], "structure": {"cell": {"a": 5.917, "b": 7.406, "c": 10.024}, "sites": [["Ba", "4a", 0.0153, 0.0851, 0.419], ["Sr", "4a", 0.018, 0.2475, 0.7995], ["Ge", "4a", 0.0163, 0.5301, 0.4166], ["O", "4a", 0.0049, 0.4154, 0.5713], ["O", "4a", 0.0954, 0.7538, 0.4447], ["O", "4a", 0.2385, 0.4377, 0.3217], ["O", "4a", 0.2376, 0.9879, 0.169]], "relaxed_in": "r²SCAN", "starting_structure": "a guess, made by putting other elements into another crystal's structure, and relaxing or resizing it with learned potentials"}, "values": {"band_gap_eV": 5.83, "gap_type": "indirect, but nearly direct", "valence_top_at": "near k = (0.13, 0, 0)", "conduction_bottom_at": "Γ", "least_direct_gap_eV": 5.84, "least_direct_gap_at": "Γ", "band_gap_with_spin_orbit_eV": 5.83}, "ground_state": {"method": "r²SCAN", "program": "dft", "energy_above_hull_meV_per_atom": 0, "band_gap_eV": 4.84, "magnetic_order": "none"}, "notes_on_the_results": {"notes": ["At their nearest, the two edges' k-points lie 0.14 Å⁻¹ apart.", "Spin–orbit coupling doesn't change the gap in r²SCAN on this structure, and so is taken not to change HSE06's."], "on_the_method": {"known_error": "In our tests on crystals other than halides to which it gave 4 to 6 eV, HSE06 missed 14 measured band gaps by 0.4 eV on average, nearly always too narrow, and 28 edges of absorption by as much, either way."}}, "run_times": {"this_property": ["HSE06 single point with band energies (28 atoms, 18 k-points, bands at 7 k-points): 87 s on 16 vCPUs (AMD EPYC).", "r²SCAN+SOC single point with band energies (28 atoms, 24 k-points, with a search for the band edges over many further k-points): 5.1 min on 16 vCPUs (AMD EPYC).", "Together these used 1.8 vCPU-hours.", "Of these, the runs added for a study of the band edges with spin–orbit coupling (methods run: r²SCAN+SOC) used 82 vCPU-minutes.", "A calculation may also rest on runs that weren't added for it."]}}